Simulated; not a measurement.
{"formula": "La6HgGe2S14", "space_group": "P3", "property": "Bader charges", "method": {"name": "r²SCAN, with Bader's analysis of the density", "program": "our DFT code", "known_error": "In our tests on over 100 crystals, our DFT code's and VASP's mean charges of an element differed by 0.01 e in the median, and by about 0.3 e at most, in perchlorates, where our DFT code's match a calculation with all the electrons."}, "notes": ["Sites are numbered by element in the order of the structure's list, and are given only where an element's atoms differ by 0.05 e or more.", "A Bader charge is not an oxidation state: in a salt it's usually smaller, and in an alloy it also counts how the atoms share the space.", "Our own script averages the atoms' charges, and gives any maximum of the density on a bond between two like atoms of a non-metal or metalloid to those atoms.", "The values leave out spin–orbit coupling.", "The remaining notes are on the crystal's structure and ground state.", "The gap in r²SCAN is typically 20 to 30% too narrow, by our tests."], "structure": {"cell": {"a": 10.427, "c": 5.861}, "sites": [["La", "3d", 0.1239, 0.3557, 0], ["La", "3d", 0.3584, 0.2332, 0.4949], ["Hg", "1a", 0, 0, 0.7372], ["Ge", "1b", "1/3", "2/3", 0.4169], ["Ge", "1c", "2/3", "1/3", 0.9091], ["S", "1b", "1/3", "2/3", 0.7887], ["S", "1c", "2/3", "1/3", 0.282], ["S", "3d", 0.0911, 0.2583, 0.5185], ["S", "3d", 0.1098, 0.5877, 0.2655], ["S", "3d", 0.256, 0.1678, 0.008], ["S", "3d", 0.5216, 0.1095, 0.7605]], "relaxed_in": "r²SCAN", "starting_structure": "a guess, made by putting other elements into another crystal's structure, and relaxing or resizing it with learned potentials"}, "values": {"mean_charges_e": {"La": 1.96, "Hg": 0.53, "Ge": 1.44, "S": -1.08}, "charges_of_unlike_sites_e": {"S1": -1.04, "S2": -1.05, "S3": -1.13, "S4": -1.03, "S5": -1.18, "S6": -1.02}, "mean_basin_volumes_Å3": {"La": 20.8, "Hg": 20.0, "Ge": 12.0, "S": 27.4}}, "ground_state": {"method": "r²SCAN", "program": "our DFT code", "energy_above_hull_meV_per_atom": 0, "magnetic_order": "none"}, "run_times": {"this_property": ["Our DFT code, r²SCAN single point with Bader charges (23 atoms, 112 k-points): 25 s on 16 vCPUs (Intel Xeon)."]}}